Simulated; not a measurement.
{"series": "Thermal ALD from Ru(chd)(CO)3 and O2", "what_changes": "the film or its face", "about": "These values are gathered from the members' own records, and the series may have further members that aren't given here. A pair of members is compared in the methods that have both. The methods disagree on it if two put it in opposite orders, each by more than any stated margin, and it's otherwise too close to tell if one is within that margin. Signs are counted likewise. A percentage is null where the mean size is within the margin. Agreement between methods doesn't show that they're right.", "quantities": [{"quantity": "the lowest temperature at which the film grows, limited or not, in K", "methods_and_checks": ["Our own mean-field simulations of thermal ALD on one face of the film, every 25 °C from 50 to 650 °C, with rate constants from plane-wave DFT: rev-vdW-DF2's structures and vibrations, and each functional's single points. Doses are 10 Pa of the precursor for 2 s and 100 Pa of each co-reactant for 10 s. optB88-vdW is close kin to rev-vdW-DF2, and RPBE has no dispersion, which can give a molecule a false barrier to landing. The model has only the film's own surface and buries free carbon only where a quantity says so, so it can miss the decomposition that ends a real window. It assumes that by-products never return, so that an uphill cycle can run, that a dose of Si or B limits itself, and that just one layer of a compound film can react in a cycle, and mixes freely. It also assumes that H and a co-reactant's own species don't crowd the precursor's, though in DFT's layers they do. Many windows rest on that, so a note gives rev-vdW-DF2's value with shared crowding where it differs. Each cycle has its own list of steps, whose choice can change a carbon-bearing precursor's growth hundreds of times, and decide whether there is any. A full layer can jam, since a step's products need their whole size in it, which can give a false lack of growth. Growth can be very sensitive to those sizes: making one residue 7% smaller cut one cycle's a hundredfold, and giving fragments that differ only in H their own sizes, in place of one, moved some onsets by over 200 K, in several functionals alike. Growth counts as the film's where it's near its composition, the precursor doesn't go on depositing with its residues, and no one foreign solid stays favoured, with over one atom a nm² of its foreign elements on the face, through all the doses (in unlimited growth, the precursor's) of the last cycle, or of most of the last ones where they swing. One usually is after some dose, so a real film may be impure. Growth doesn't count as self-limited where a longer dose of the precursor, or of a co-reactant with Al or Zn, was found to raise the deposit steeply, to several layers. All four functionals put every checked deposition from a halide, a carbonyl or RuO4 too far uphill, by about half of its enthalpy's mean size, so a lack of growth, or etching, may be false even where they agree. This model missed our pass mark against published processes (70% of each outcome right, and temperatures within 50 K, better than guessing their median and 75% in order). So did an earlier version, whose cases guided its changes. It ran at its own doses, on flat faces, and is fitted to no case, but wasn't built blind to any. Growth counted, self-limited or not, at any temperature that the paper tried, unless one foreign solid stayed favoured. The figures are rev-vdW-DF2's. Its new cases are too few for a pass. Of 6 processes that grew the metal, it grew it in 3, but all of those are just old cases with one more dose. In 6 that grew an oxide or a nitride, it grew no metal, but nothing else either. For 7 precursors, its temperatures of decomposition were a mean 219 K from the published ones (42% of the absolute temperature; +162 K with its sign), or 120 K (23%; +40 K) if their carbon can become graphite, against 85 K for guessing their median. Many of the published ones are only upper bounds, and one is disputed. On the old cases, which are no test of the changes, it grew the metal in 19 of the 24 that did (RPBE in 4, and rev-vdW-DF2 in 2 if every adsorbate crowds every other), and wrongly in 3 of the 11 that didn't. It was off by 78 K (16%; +58 K) in 18 lowest reported temperatures of growth, against 47 K for guessing, and by 267 K (50%; +255 K) in 8 of decomposition, or 126 K (24%; +37 K) with graphite, against 86 K. Temperatures outside 50 to 650 °C count as those ends, and without graphite 9 of the 15 precursors didn't decompose below 650 °C. Most of the processes that grew the metal burn the ligands of Ru, Rh or Ir, and none confirms the model's growth from a chloride, or of a silicide or an aluminide. The model also missed our pass mark on published processes for Co, Cu, Ni, Pt, W and four nitrides, with no silicide or aluminide among them. They were listed beforehand, but the model was then changed after runs on closely related cycles, and a few weren't calculated. In rev-vdW-DF2 it grew the metal in 13 of 15 that did (7 if every adsorbate crowds every other, and 4 in RPBE), though two of those were only a Cu precursor's own decomposition. The count stayed at 13 until more of nitrogen's steps were added, which made it 14, but that came after these results had been seen, so the gain is no test. It grew the metal in just 2 of 12 more that had been set aside as poorer tests. It grew a conducting nitride in 2 of 10 that did, and only from 450 °C. Of 28 that gave an oxide, another nitride or nothing, it wrongly grew the conductor in 11 (4 with that crowding), and nothing in 14. With O₂ or O₃ as the only co-reactant, all 12 processes of Co, Cu, Ni and W really gave oxides, but it gave the metal in 7. It was off by a mean 122 K (23% of the absolute temperature; +89 K with its sign) in 11 lowest reported temperatures of growth, most of all on the nitrides, against 79 K for guessing their median. In 11 temperatures of decomposition, many only bounds and none on Cu or Ni, it was off by 264 K (51%; +264 K), or 135 K (26%; +84 K) with graphite, against 66 K. Those figures count as 650 °C the 2 that didn't grow below that, and the 7 that didn't decompose (1 with graphite)."], "members": [{"member": "Ru(0001)", "note": "Perhaps lower in rev-vdW-DF2. With shared crowding, none. How much of it would form wasn't calculated. At 75 °C rev-vdW-DF2 favours solid RuO2 after O2, by 0.86 eV an atom. The model keeps such atoms on top, for another dose to remove, so a real film may be less pure, or that solid. The precursor's carbon has no sink in the model's main runs, so any that stays shuts the face, and limits the growth by assumption. A lack of deposition by the precursor alone, or a window's upper end, is therefore no sign that it's stable. In the other limit, if its carbon can also become graphite with no barrier, which may be too easy, the precursor alone first goes on depositing at 100 °C in rev-vdW-DF2. Only bare C atoms and chains become graphite, so any other fragments can jam the face, and delay that by over 100 K. RuO2 leaves as fast as its vapour pressure in the model allows at 500 °C in RPBE. That rate is an upper bound, and the pressure can be several powers of ten off, so any etching, onset or end of growth there is unsure."}, {"member": "Ru(10-11)", "note": "Perhaps lower in rev-vdW-DF2 and optB88-vdW. With shared crowding, none. At 75 °C rev-vdW-DF2 favours solid C after Ru(chd)(CO)3, by 0.18 eV an atom; and RuO2 after O2, by 0.86 eV an atom. The model keeps such atoms on top, for another dose to remove, so a real film may be less pure, or that solid. As the precursor lands, a ligand already lets go of much of its hold on the metal, so its binding includes that, and its first barriers aren't those of the whole molecule. Whether a search finds such a form is partly chance, and can make similar precursors' binding differ by over 2 eV. The precursor's carbon has no sink in the model's main runs, so any that stays shuts the face, and limits the growth by assumption. A lack of deposition by the precursor alone, or a window's upper end, is therefore no sign that it's stable. In the other limit, if its carbon can also become graphite with no barrier, which may be too easy, the precursor alone first goes on depositing at 75 °C in rev-vdW-DF2. Only bare C atoms and chains become graphite, so any other fragments can jam the face, and delay that by over 100 K. RuO3 leaves as fast as its vapour pressure in the model allows at 625 to 650 °C in r²SCAN+rVV10. That rate is an upper bound, and the pressure can be several powers of ten off, so any etching, onset or end of growth there is unsure. Near or below the simulated amounts of O*, DFT's layers rebuild the face or react, so their saturation is unsure, and a real face may go on reacting.", "RPBE": 348.0}, {"member": "Ru(10-15)", "note": "None up to 923 K in optB88-vdW. Perhaps lower in rev-vdW-DF2 and RPBE. With shared crowding, none. How much of it would form wasn't calculated. At 50 °C rev-vdW-DF2 favours solid C after Ru(chd)(CO)3, by 0.05 eV an atom; and RuO2 after O2, by 0.89 eV an atom. The model keeps such atoms on top, for another dose to remove, so a real film may be less pure, or that solid. In the model all sites are alike, and each fragment and top has the best place that was found, so on this face every site can act as the step's edge, and the terraces have no paths of their own. As the precursor lands, a ligand already lets go of much of its hold on the metal, so its binding includes that, and its first barriers aren't those of the whole molecule. Whether a search finds such a form is partly chance, and can make similar precursors' binding differ by over 2 eV. The precursor's carbon has no sink in the model's main runs, so any that stays shuts the face, and limits the growth by assumption. A lack of deposition by the precursor alone, or a window's upper end, is therefore no sign that it's stable. In the other limit, if its carbon can also become graphite with no barrier, which may be too easy, the precursor alone first goes on depositing at 50 °C in rev-vdW-DF2. Only bare C atoms and chains become graphite, so any other fragments can jam the face, and delay that by over 100 K. RuO2 or RuO3 leaves as fast as its vapour pressure in the model allows at 550 to 650 °C in rev-vdW-DF2; 600 to 650 °C in r²SCAN+rVV10; 525 to 650 °C in optB88-vdW; 400 to 575 °C in RPBE. That rate is an upper bound, and the pressure can be several powers of ten off, so any etching, onset or end of growth there is unsure. Near or below the simulated amounts of O*, DFT's layers rebuild the face or react, so their saturation is unsure, and a real face may go on reacting.", "r²SCAN+rVV10": 348.0}]}, {"quantity": "the lowest temperature at which the precursor by itself goes on depositing its metal, or a carbide, nitride, oxide or phosphide of it, in K", "methods_and_checks": ["Our own mean-field simulations of thermal ALD on one face of the film, every 25 °C from 50 to 650 °C, with rate constants from plane-wave DFT: rev-vdW-DF2's structures and vibrations, and each functional's single points. Doses are 10 Pa of the precursor for 2 s and 100 Pa of each co-reactant for 10 s. optB88-vdW is close kin to rev-vdW-DF2, and RPBE has no dispersion, which can give a molecule a false barrier to landing. The model has only the film's own surface and buries free carbon only where a quantity says so, so it can miss the decomposition that ends a real window. It assumes that by-products never return, so that an uphill cycle can run, that a dose of Si or B limits itself, and that just one layer of a compound film can react in a cycle, and mixes freely. It also assumes that H and a co-reactant's own species don't crowd the precursor's, though in DFT's layers they do. Many windows rest on that, so a note gives rev-vdW-DF2's value with shared crowding where it differs. Each cycle has its own list of steps, whose choice can change a carbon-bearing precursor's growth hundreds of times, and decide whether there is any. A full layer can jam, since a step's products need their whole size in it, which can give a false lack of growth. Growth can be very sensitive to those sizes: making one residue 7% smaller cut one cycle's a hundredfold, and giving fragments that differ only in H their own sizes, in place of one, moved some onsets by over 200 K, in several functionals alike. Growth counts as the film's where it's near its composition, the precursor doesn't go on depositing with its residues, and no one foreign solid stays favoured, with over one atom a nm² of its foreign elements on the face, through all the doses (in unlimited growth, the precursor's) of the last cycle, or of most of the last ones where they swing. One usually is after some dose, so a real film may be impure. Growth doesn't count as self-limited where a longer dose of the precursor, or of a co-reactant with Al or Zn, was found to raise the deposit steeply, to several layers. All four functionals put every checked deposition from a halide, a carbonyl or RuO4 too far uphill, by about half of its enthalpy's mean size, so a lack of growth, or etching, may be false even where they agree. This model missed our pass mark against published processes (70% of each outcome right, and temperatures within 50 K, better than guessing their median and 75% in order). So did an earlier version, whose cases guided its changes. It ran at its own doses, on flat faces, and is fitted to no case, but wasn't built blind to any. Growth counted, self-limited or not, at any temperature that the paper tried, unless one foreign solid stayed favoured. The figures are rev-vdW-DF2's. Its new cases are too few for a pass. Of 6 processes that grew the metal, it grew it in 3, but all of those are just old cases with one more dose. In 6 that grew an oxide or a nitride, it grew no metal, but nothing else either. For 7 precursors, its temperatures of decomposition were a mean 219 K from the published ones (42% of the absolute temperature; +162 K with its sign), or 120 K (23%; +40 K) if their carbon can become graphite, against 85 K for guessing their median. Many of the published ones are only upper bounds, and one is disputed. On the old cases, which are no test of the changes, it grew the metal in 19 of the 24 that did (RPBE in 4, and rev-vdW-DF2 in 2 if every adsorbate crowds every other), and wrongly in 3 of the 11 that didn't. It was off by 78 K (16%; +58 K) in 18 lowest reported temperatures of growth, against 47 K for guessing, and by 267 K (50%; +255 K) in 8 of decomposition, or 126 K (24%; +37 K) with graphite, against 86 K. Temperatures outside 50 to 650 °C count as those ends, and without graphite 9 of the 15 precursors didn't decompose below 650 °C. Most of the processes that grew the metal burn the ligands of Ru, Rh or Ir, and none confirms the model's growth from a chloride, or of a silicide or an aluminide. The model also missed our pass mark on published processes for Co, Cu, Ni, Pt, W and four nitrides, with no silicide or aluminide among them. They were listed beforehand, but the model was then changed after runs on closely related cycles, and a few weren't calculated. In rev-vdW-DF2 it grew the metal in 13 of 15 that did (7 if every adsorbate crowds every other, and 4 in RPBE), though two of those were only a Cu precursor's own decomposition. The count stayed at 13 until more of nitrogen's steps were added, which made it 14, but that came after these results had been seen, so the gain is no test. It grew the metal in just 2 of 12 more that had been set aside as poorer tests. It grew a conducting nitride in 2 of 10 that did, and only from 450 °C. Of 28 that gave an oxide, another nitride or nothing, it wrongly grew the conductor in 11 (4 with that crowding), and nothing in 14. With O₂ or O₃ as the only co-reactant, all 12 processes of Co, Cu, Ni and W really gave oxides, but it gave the metal in 7. It was off by a mean 122 K (23% of the absolute temperature; +89 K with its sign) in 11 lowest reported temperatures of growth, most of all on the nitrides, against 79 K for guessing their median. In 11 temperatures of decomposition, many only bounds and none on Cu or Ni, it was off by 264 K (51%; +264 K), or 135 K (26%; +84 K) with graphite, against 66 K. Those figures count as 650 °C the 2 that didn't grow below that, and the 7 that didn't decompose (1 with graphite)."], "members": [{"member": "Ru(0001)", "note": "The precursor's carbon has no sink in the model's main runs, so any that stays shuts the face, and limits the growth by assumption. A lack of deposition by the precursor alone, or a window's upper end, is therefore no sign that it's stable. In the other limit, if its carbon can also become graphite with no barrier, which may be too easy, the precursor alone first goes on depositing at 100 °C in rev-vdW-DF2. Only bare C atoms and chains become graphite, so any other fragments can jam the face, and delay that by over 100 K.", "optB88-vdW": 348.0}, {"member": "Ru(10-11)", "note": "Perhaps lower in RPBE. As the precursor lands, a ligand already lets go of much of its hold on the metal, so its binding includes that, and its first barriers aren't those of the whole molecule. Whether a search finds such a form is partly chance, and can make similar precursors' binding differ by over 2 eV. The precursor's carbon has no sink in the model's main runs, so any that stays shuts the face, and limits the growth by assumption. A lack of deposition by the precursor alone, or a window's upper end, is therefore no sign that it's stable. In the other limit, if its carbon can also become graphite with no barrier, which may be too easy, the precursor alone first goes on depositing at 75 °C in rev-vdW-DF2. Only bare C atoms and chains become graphite, so any other fragments can jam the face, and delay that by over 100 K. Near or below the simulated amounts of O*, DFT's layers rebuild the face or react, so their saturation is unsure, and a real face may go on reacting.", "rev-vdW-DF2": 348.0, "optB88-vdW": 348.0}, {"member": "Ru(10-15)", "note": "Perhaps lower in rev-vdW-DF2, optB88-vdW and RPBE. In the model all sites are alike, and each fragment and top has the best place that was found, so on this face every site can act as the step's edge, and the terraces have no paths of their own. As the precursor lands, a ligand already lets go of much of its hold on the metal, so its binding includes that, and its first barriers aren't those of the whole molecule. Whether a search finds such a form is partly chance, and can make similar precursors' binding differ by over 2 eV. The precursor's carbon has no sink in the model's main runs, so any that stays shuts the face, and limits the growth by assumption. A lack of deposition by the precursor alone, or a window's upper end, is therefore no sign that it's stable. In the other limit, if its carbon can also become graphite with no barrier, which may be too easy, the precursor alone first goes on depositing at 50 °C in rev-vdW-DF2. Only bare C atoms and chains become graphite, so any other fragments can jam the face, and delay that by over 100 K. Near or below the simulated amounts of O*, DFT's layers rebuild the face or react, so their saturation is unsure, and a real face may go on reacting.", "r²SCAN+rVV10": 348.0}]}, {"quantity": "the lowest temperature at which one dose of the precursor by itself leaves a C atom a nm² in broken ligands, in K", "methods_and_checks": ["Our own mean-field simulations of thermal ALD on one face of the film, every 25 °C from 50 to 650 °C, with rate constants from plane-wave DFT: rev-vdW-DF2's structures and vibrations, and each functional's single points. Doses are 10 Pa of the precursor for 2 s and 100 Pa of each co-reactant for 10 s. optB88-vdW is close kin to rev-vdW-DF2, and RPBE has no dispersion, which can give a molecule a false barrier to landing. The model has only the film's own surface and buries free carbon only where a quantity says so, so it can miss the decomposition that ends a real window. It assumes that by-products never return, so that an uphill cycle can run, that a dose of Si or B limits itself, and that just one layer of a compound film can react in a cycle, and mixes freely. It also assumes that H and a co-reactant's own species don't crowd the precursor's, though in DFT's layers they do. Many windows rest on that, so a note gives rev-vdW-DF2's value with shared crowding where it differs. Each cycle has its own list of steps, whose choice can change a carbon-bearing precursor's growth hundreds of times, and decide whether there is any. A full layer can jam, since a step's products need their whole size in it, which can give a false lack of growth. Growth can be very sensitive to those sizes: making one residue 7% smaller cut one cycle's a hundredfold, and giving fragments that differ only in H their own sizes, in place of one, moved some onsets by over 200 K, in several functionals alike. Growth counts as the film's where it's near its composition, the precursor doesn't go on depositing with its residues, and no one foreign solid stays favoured, with over one atom a nm² of its foreign elements on the face, through all the doses (in unlimited growth, the precursor's) of the last cycle, or of most of the last ones where they swing. One usually is after some dose, so a real film may be impure. Growth doesn't count as self-limited where a longer dose of the precursor, or of a co-reactant with Al or Zn, was found to raise the deposit steeply, to several layers. All four functionals put every checked deposition from a halide, a carbonyl or RuO4 too far uphill, by about half of its enthalpy's mean size, so a lack of growth, or etching, may be false even where they agree. This model missed our pass mark against published processes (70% of each outcome right, and temperatures within 50 K, better than guessing their median and 75% in order). So did an earlier version, whose cases guided its changes. It ran at its own doses, on flat faces, and is fitted to no case, but wasn't built blind to any. Growth counted, self-limited or not, at any temperature that the paper tried, unless one foreign solid stayed favoured. The figures are rev-vdW-DF2's. Its new cases are too few for a pass. Of 6 processes that grew the metal, it grew it in 3, but all of those are just old cases with one more dose. In 6 that grew an oxide or a nitride, it grew no metal, but nothing else either. For 7 precursors, its temperatures of decomposition were a mean 219 K from the published ones (42% of the absolute temperature; +162 K with its sign), or 120 K (23%; +40 K) if their carbon can become graphite, against 85 K for guessing their median. Many of the published ones are only upper bounds, and one is disputed. On the old cases, which are no test of the changes, it grew the metal in 19 of the 24 that did (RPBE in 4, and rev-vdW-DF2 in 2 if every adsorbate crowds every other), and wrongly in 3 of the 11 that didn't. It was off by 78 K (16%; +58 K) in 18 lowest reported temperatures of growth, against 47 K for guessing, and by 267 K (50%; +255 K) in 8 of decomposition, or 126 K (24%; +37 K) with graphite, against 86 K. Temperatures outside 50 to 650 °C count as those ends, and without graphite 9 of the 15 precursors didn't decompose below 650 °C. Most of the processes that grew the metal burn the ligands of Ru, Rh or Ir, and none confirms the model's growth from a chloride, or of a silicide or an aluminide. The model also missed our pass mark on published processes for Co, Cu, Ni, Pt, W and four nitrides, with no silicide or aluminide among them. They were listed beforehand, but the model was then changed after runs on closely related cycles, and a few weren't calculated. In rev-vdW-DF2 it grew the metal in 13 of 15 that did (7 if every adsorbate crowds every other, and 4 in RPBE), though two of those were only a Cu precursor's own decomposition. The count stayed at 13 until more of nitrogen's steps were added, which made it 14, but that came after these results had been seen, so the gain is no test. It grew the metal in just 2 of 12 more that had been set aside as poorer tests. It grew a conducting nitride in 2 of 10 that did, and only from 450 °C. Of 28 that gave an oxide, another nitride or nothing, it wrongly grew the conductor in 11 (4 with that crowding), and nothing in 14. With O₂ or O₃ as the only co-reactant, all 12 processes of Co, Cu, Ni and W really gave oxides, but it gave the metal in 7. It was off by a mean 122 K (23% of the absolute temperature; +89 K with its sign) in 11 lowest reported temperatures of growth, most of all on the nitrides, against 79 K for guessing their median. In 11 temperatures of decomposition, many only bounds and none on Cu or Ni, it was off by 264 K (51%; +264 K), or 135 K (26%; +84 K) with graphite, against 66 K. Those figures count as 650 °C the 2 that didn't grow below that, and the 7 that didn't decompose (1 with graphite)."], "members": [{"member": "Ru(0001)", "note": "With shared crowding, 623 K. The precursor's carbon has no sink in the model's main runs, so any that stays shuts the face, and limits the growth by assumption. A lack of deposition by the precursor alone, or a window's upper end, is therefore no sign that it's stable. In the other limit, if its carbon can also become graphite with no barrier, which may be too easy, the precursor alone first goes on depositing at 100 °C in rev-vdW-DF2. Only bare C atoms and chains become graphite, so any other fragments can jam the face, and delay that by over 100 K.", "rev-vdW-DF2": 598.0, "r²SCAN+rVV10": 623.0, "optB88-vdW": 573.0}, {"member": "Ru(10-11)", "note": "As the precursor lands, a ligand already lets go of much of its hold on the metal, so its binding includes that, and its first barriers aren't those of the whole molecule. Whether a search finds such a form is partly chance, and can make similar precursors' binding differ by over 2 eV. The precursor's carbon has no sink in the model's main runs, so any that stays shuts the face, and limits the growth by assumption. A lack of deposition by the precursor alone, or a window's upper end, is therefore no sign that it's stable. In the other limit, if its carbon can also become graphite with no barrier, which may be too easy, the precursor alone first goes on depositing at 75 °C in rev-vdW-DF2. Only bare C atoms and chains become graphite, so any other fragments can jam the face, and delay that by over 100 K. Near or below the simulated amounts of O*, DFT's layers rebuild the face or react, so their saturation is unsure, and a real face may go on reacting.", "rev-vdW-DF2": 598.0, "r²SCAN+rVV10": 623.0, "optB88-vdW": 623.0, "RPBE": 548.0}, {"member": "Ru(10-15)", "note": "In the model all sites are alike, and each fragment and top has the best place that was found, so on this face every site can act as the step's edge, and the terraces have no paths of their own. As the precursor lands, a ligand already lets go of much of its hold on the metal, so its binding includes that, and its first barriers aren't those of the whole molecule. Whether a search finds such a form is partly chance, and can make similar precursors' binding differ by over 2 eV. The precursor's carbon has no sink in the model's main runs, so any that stays shuts the face, and limits the growth by assumption. A lack of deposition by the precursor alone, or a window's upper end, is therefore no sign that it's stable. In the other limit, if its carbon can also become graphite with no barrier, which may be too easy, the precursor alone first goes on depositing at 50 °C in rev-vdW-DF2. Only bare C atoms and chains become graphite, so any other fragments can jam the face, and delay that by over 100 K. Near or below the simulated amounts of O*, DFT's layers rebuild the face or react, so their saturation is unsure, and a real face may go on reacting.", "rev-vdW-DF2": 348.0}]}, {"quantity": "the lowest temperature at which the precursor by itself goes on depositing if its carbon can also become graphite with no barrier, in K", "methods_and_checks": ["Our own mean-field simulations of thermal ALD on one face of the film, every 25 °C from 50 to 650 °C, with rate constants from plane-wave DFT: rev-vdW-DF2's structures and vibrations, and each functional's single points. Doses are 10 Pa of the precursor for 2 s and 100 Pa of each co-reactant for 10 s. optB88-vdW is close kin to rev-vdW-DF2, and RPBE has no dispersion, which can give a molecule a false barrier to landing. The model has only the film's own surface and buries free carbon only where a quantity says so, so it can miss the decomposition that ends a real window. It assumes that by-products never return, so that an uphill cycle can run, that a dose of Si or B limits itself, and that just one layer of a compound film can react in a cycle, and mixes freely. It also assumes that H and a co-reactant's own species don't crowd the precursor's, though in DFT's layers they do. Many windows rest on that, so a note gives rev-vdW-DF2's value with shared crowding where it differs. Each cycle has its own list of steps, whose choice can change a carbon-bearing precursor's growth hundreds of times, and decide whether there is any. A full layer can jam, since a step's products need their whole size in it, which can give a false lack of growth. Growth can be very sensitive to those sizes: making one residue 7% smaller cut one cycle's a hundredfold, and giving fragments that differ only in H their own sizes, in place of one, moved some onsets by over 200 K, in several functionals alike. Growth counts as the film's where it's near its composition, the precursor doesn't go on depositing with its residues, and no one foreign solid stays favoured, with over one atom a nm² of its foreign elements on the face, through all the doses (in unlimited growth, the precursor's) of the last cycle, or of most of the last ones where they swing. One usually is after some dose, so a real film may be impure. Growth doesn't count as self-limited where a longer dose of the precursor, or of a co-reactant with Al or Zn, was found to raise the deposit steeply, to several layers. All four functionals put every checked deposition from a halide, a carbonyl or RuO4 too far uphill, by about half of its enthalpy's mean size, so a lack of growth, or etching, may be false even where they agree. This model missed our pass mark against published processes (70% of each outcome right, and temperatures within 50 K, better than guessing their median and 75% in order). So did an earlier version, whose cases guided its changes. It ran at its own doses, on flat faces, and is fitted to no case, but wasn't built blind to any. Growth counted, self-limited or not, at any temperature that the paper tried, unless one foreign solid stayed favoured. The figures are rev-vdW-DF2's. Its new cases are too few for a pass. Of 6 processes that grew the metal, it grew it in 3, but all of those are just old cases with one more dose. In 6 that grew an oxide or a nitride, it grew no metal, but nothing else either. For 7 precursors, its temperatures of decomposition were a mean 219 K from the published ones (42% of the absolute temperature; +162 K with its sign), or 120 K (23%; +40 K) if their carbon can become graphite, against 85 K for guessing their median. Many of the published ones are only upper bounds, and one is disputed. On the old cases, which are no test of the changes, it grew the metal in 19 of the 24 that did (RPBE in 4, and rev-vdW-DF2 in 2 if every adsorbate crowds every other), and wrongly in 3 of the 11 that didn't. It was off by 78 K (16%; +58 K) in 18 lowest reported temperatures of growth, against 47 K for guessing, and by 267 K (50%; +255 K) in 8 of decomposition, or 126 K (24%; +37 K) with graphite, against 86 K. Temperatures outside 50 to 650 °C count as those ends, and without graphite 9 of the 15 precursors didn't decompose below 650 °C. Most of the processes that grew the metal burn the ligands of Ru, Rh or Ir, and none confirms the model's growth from a chloride, or of a silicide or an aluminide. The model also missed our pass mark on published processes for Co, Cu, Ni, Pt, W and four nitrides, with no silicide or aluminide among them. They were listed beforehand, but the model was then changed after runs on closely related cycles, and a few weren't calculated. In rev-vdW-DF2 it grew the metal in 13 of 15 that did (7 if every adsorbate crowds every other, and 4 in RPBE), though two of those were only a Cu precursor's own decomposition. The count stayed at 13 until more of nitrogen's steps were added, which made it 14, but that came after these results had been seen, so the gain is no test. It grew the metal in just 2 of 12 more that had been set aside as poorer tests. It grew a conducting nitride in 2 of 10 that did, and only from 450 °C. Of 28 that gave an oxide, another nitride or nothing, it wrongly grew the conductor in 11 (4 with that crowding), and nothing in 14. With O₂ or O₃ as the only co-reactant, all 12 processes of Co, Cu, Ni and W really gave oxides, but it gave the metal in 7. It was off by a mean 122 K (23% of the absolute temperature; +89 K with its sign) in 11 lowest reported temperatures of growth, most of all on the nitrides, against 79 K for guessing their median. In 11 temperatures of decomposition, many only bounds and none on Cu or Ni, it was off by 264 K (51%; +264 K), or 135 K (26%; +84 K) with graphite, against 66 K. Those figures count as 650 °C the 2 that didn't grow below that, and the 7 that didn't decompose (1 with graphite)."], "members": [{"member": "Ru(0001)", "note": "The precursor's carbon has no sink in the model's main runs, so any that stays shuts the face, and limits the growth by assumption. A lack of deposition by the precursor alone, or a window's upper end, is therefore no sign that it's stable. In the other limit, if its carbon can also become graphite with no barrier, which may be too easy, the precursor alone first goes on depositing at 100 °C in rev-vdW-DF2. Only bare C atoms and chains become graphite, so any other fragments can jam the face, and delay that by over 100 K.", "optB88-vdW": 348.0}, {"member": "Ru(10-11)", "note": "Perhaps lower in RPBE. As the precursor lands, a ligand already lets go of much of its hold on the metal, so its binding includes that, and its first barriers aren't those of the whole molecule. Whether a search finds such a form is partly chance, and can make similar precursors' binding differ by over 2 eV. The precursor's carbon has no sink in the model's main runs, so any that stays shuts the face, and limits the growth by assumption. A lack of deposition by the precursor alone, or a window's upper end, is therefore no sign that it's stable. In the other limit, if its carbon can also become graphite with no barrier, which may be too easy, the precursor alone first goes on depositing at 75 °C in rev-vdW-DF2. Only bare C atoms and chains become graphite, so any other fragments can jam the face, and delay that by over 100 K. Near or below the simulated amounts of O*, DFT's layers rebuild the face or react, so their saturation is unsure, and a real face may go on reacting.", "rev-vdW-DF2": 348.0, "optB88-vdW": 348.0}, {"member": "Ru(10-15)", "note": "Perhaps lower in rev-vdW-DF2, optB88-vdW and RPBE. In the model all sites are alike, and each fragment and top has the best place that was found, so on this face every site can act as the step's edge, and the terraces have no paths of their own. As the precursor lands, a ligand already lets go of much of its hold on the metal, so its binding includes that, and its first barriers aren't those of the whole molecule. Whether a search finds such a form is partly chance, and can make similar precursors' binding differ by over 2 eV. The precursor's carbon has no sink in the model's main runs, so any that stays shuts the face, and limits the growth by assumption. A lack of deposition by the precursor alone, or a window's upper end, is therefore no sign that it's stable. In the other limit, if its carbon can also become graphite with no barrier, which may be too easy, the precursor alone first goes on depositing at 50 °C in rev-vdW-DF2. Only bare C atoms and chains become graphite, so any other fragments can jam the face, and delay that by over 100 K. Near or below the simulated amounts of O*, DFT's layers rebuild the face or react, so their saturation is unsure, and a real face may go on reacting.", "r²SCAN+rVV10": 348.0}]}, {"quantity": "the width of the film's window of self-limited growth up to 400 °C, in K (25 for each temperature in it)", "methods_and_checks": ["Our own mean-field simulations of thermal ALD on one face of the film, every 25 °C from 50 to 650 °C, with rate constants from plane-wave DFT: rev-vdW-DF2's structures and vibrations, and each functional's single points. Doses are 10 Pa of the precursor for 2 s and 100 Pa of each co-reactant for 10 s. optB88-vdW is close kin to rev-vdW-DF2, and RPBE has no dispersion, which can give a molecule a false barrier to landing. The model has only the film's own surface and buries free carbon only where a quantity says so, so it can miss the decomposition that ends a real window. It assumes that by-products never return, so that an uphill cycle can run, that a dose of Si or B limits itself, and that just one layer of a compound film can react in a cycle, and mixes freely. It also assumes that H and a co-reactant's own species don't crowd the precursor's, though in DFT's layers they do. Many windows rest on that, so a note gives rev-vdW-DF2's value with shared crowding where it differs. Each cycle has its own list of steps, whose choice can change a carbon-bearing precursor's growth hundreds of times, and decide whether there is any. A full layer can jam, since a step's products need their whole size in it, which can give a false lack of growth. Growth can be very sensitive to those sizes: making one residue 7% smaller cut one cycle's a hundredfold, and giving fragments that differ only in H their own sizes, in place of one, moved some onsets by over 200 K, in several functionals alike. Growth counts as the film's where it's near its composition, the precursor doesn't go on depositing with its residues, and no one foreign solid stays favoured, with over one atom a nm² of its foreign elements on the face, through all the doses (in unlimited growth, the precursor's) of the last cycle, or of most of the last ones where they swing. One usually is after some dose, so a real film may be impure. Growth doesn't count as self-limited where a longer dose of the precursor, or of a co-reactant with Al or Zn, was found to raise the deposit steeply, to several layers. All four functionals put every checked deposition from a halide, a carbonyl or RuO4 too far uphill, by about half of its enthalpy's mean size, so a lack of growth, or etching, may be false even where they agree. This model missed our pass mark against published processes (70% of each outcome right, and temperatures within 50 K, better than guessing their median and 75% in order). So did an earlier version, whose cases guided its changes. It ran at its own doses, on flat faces, and is fitted to no case, but wasn't built blind to any. Growth counted, self-limited or not, at any temperature that the paper tried, unless one foreign solid stayed favoured. The figures are rev-vdW-DF2's. Its new cases are too few for a pass. Of 6 processes that grew the metal, it grew it in 3, but all of those are just old cases with one more dose. In 6 that grew an oxide or a nitride, it grew no metal, but nothing else either. For 7 precursors, its temperatures of decomposition were a mean 219 K from the published ones (42% of the absolute temperature; +162 K with its sign), or 120 K (23%; +40 K) if their carbon can become graphite, against 85 K for guessing their median. Many of the published ones are only upper bounds, and one is disputed. On the old cases, which are no test of the changes, it grew the metal in 19 of the 24 that did (RPBE in 4, and rev-vdW-DF2 in 2 if every adsorbate crowds every other), and wrongly in 3 of the 11 that didn't. It was off by 78 K (16%; +58 K) in 18 lowest reported temperatures of growth, against 47 K for guessing, and by 267 K (50%; +255 K) in 8 of decomposition, or 126 K (24%; +37 K) with graphite, against 86 K. Temperatures outside 50 to 650 °C count as those ends, and without graphite 9 of the 15 precursors didn't decompose below 650 °C. Most of the processes that grew the metal burn the ligands of Ru, Rh or Ir, and none confirms the model's growth from a chloride, or of a silicide or an aluminide. The model also missed our pass mark on published processes for Co, Cu, Ni, Pt, W and four nitrides, with no silicide or aluminide among them. They were listed beforehand, but the model was then changed after runs on closely related cycles, and a few weren't calculated. In rev-vdW-DF2 it grew the metal in 13 of 15 that did (7 if every adsorbate crowds every other, and 4 in RPBE), though two of those were only a Cu precursor's own decomposition. The count stayed at 13 until more of nitrogen's steps were added, which made it 14, but that came after these results had been seen, so the gain is no test. It grew the metal in just 2 of 12 more that had been set aside as poorer tests. It grew a conducting nitride in 2 of 10 that did, and only from 450 °C. Of 28 that gave an oxide, another nitride or nothing, it wrongly grew the conductor in 11 (4 with that crowding), and nothing in 14. With O₂ or O₃ as the only co-reactant, all 12 processes of Co, Cu, Ni and W really gave oxides, but it gave the metal in 7. It was off by a mean 122 K (23% of the absolute temperature; +89 K with its sign) in 11 lowest reported temperatures of growth, most of all on the nitrides, against 79 K for guessing their median. In 11 temperatures of decomposition, many only bounds and none on Cu or Ni, it was off by 264 K (51%; +264 K), or 135 K (26%; +84 K) with graphite, against 66 K. Those figures count as 650 °C the 2 that didn't grow below that, and the 7 that didn't decompose (1 with graphite)."], "members": [{"member": "Ru(0001)", "note": "With shared crowding, 0 K. At 75 °C rev-vdW-DF2 favours solid RuO2 after O2, by 0.86 eV an atom. The model keeps such atoms on top, for another dose to remove, so a real film may be less pure, or that solid. The precursor's carbon has no sink in the model's main runs, so any that stays shuts the face, and limits the growth by assumption. A lack of deposition by the precursor alone, or a window's upper end, is therefore no sign that it's stable. In the other limit, if its carbon can also become graphite with no barrier, which may be too easy, the precursor alone first goes on depositing at 100 °C in rev-vdW-DF2. Only bare C atoms and chains become graphite, so any other fragments can jam the face, and delay that by over 100 K. RuO2 leaves as fast as its vapour pressure in the model allows at 500 °C in RPBE. That rate is an upper bound, and the pressure can be several powers of ten off, so any etching, onset or end of growth there is unsure.", "RPBE": 0.0}, {"member": "Ru(10-11)", "note": "With shared crowding, 0 K. At 75 °C rev-vdW-DF2 favours solid C after Ru(chd)(CO)3, by 0.18 eV an atom; and RuO2 after O2, by 0.86 eV an atom. The model keeps such atoms on top, for another dose to remove, so a real film may be less pure, or that solid. As the precursor lands, a ligand already lets go of much of its hold on the metal, so its binding includes that, and its first barriers aren't those of the whole molecule. Whether a search finds such a form is partly chance, and can make similar precursors' binding differ by over 2 eV. The precursor's carbon has no sink in the model's main runs, so any that stays shuts the face, and limits the growth by assumption. A lack of deposition by the precursor alone, or a window's upper end, is therefore no sign that it's stable. In the other limit, if its carbon can also become graphite with no barrier, which may be too easy, the precursor alone first goes on depositing at 75 °C in rev-vdW-DF2. Only bare C atoms and chains become graphite, so any other fragments can jam the face, and delay that by over 100 K. RuO3 leaves as fast as its vapour pressure in the model allows at 625 to 650 °C in r²SCAN+rVV10. That rate is an upper bound, and the pressure can be several powers of ten off, so any etching, onset or end of growth there is unsure. Near or below the simulated amounts of O*, DFT's layers rebuild the face or react, so their saturation is unsure, and a real face may go on reacting.", "rev-vdW-DF2": 50.0, "optB88-vdW": 50.0, "RPBE": 0.0}, {"member": "Ru(10-15)", "note": "With shared crowding, 0 K. At 50 °C rev-vdW-DF2 favours solid C after Ru(chd)(CO)3, by 0.05 eV an atom; and RuO2 after O2, by 0.89 eV an atom. The model keeps such atoms on top, for another dose to remove, so a real film may be less pure, or that solid. In the model all sites are alike, and each fragment and top has the best place that was found, so on this face every site can act as the step's edge, and the terraces have no paths of their own. As the precursor lands, a ligand already lets go of much of its hold on the metal, so its binding includes that, and its first barriers aren't those of the whole molecule. Whether a search finds such a form is partly chance, and can make similar precursors' binding differ by over 2 eV. The precursor's carbon has no sink in the model's main runs, so any that stays shuts the face, and limits the growth by assumption. A lack of deposition by the precursor alone, or a window's upper end, is therefore no sign that it's stable. In the other limit, if its carbon can also become graphite with no barrier, which may be too easy, the precursor alone first goes on depositing at 50 °C in rev-vdW-DF2. Only bare C atoms and chains become graphite, so any other fragments can jam the face, and delay that by over 100 K. RuO2 or RuO3 leaves as fast as its vapour pressure in the model allows at 550 to 650 °C in rev-vdW-DF2; 600 to 650 °C in r²SCAN+rVV10; 525 to 650 °C in optB88-vdW; 400 to 575 °C in RPBE. That rate is an upper bound, and the pressure can be several powers of ten off, so any etching, onset or end of growth there is unsure. Near or below the simulated amounts of O*, DFT's layers rebuild the face or react, so their saturation is unsure, and a real face may go on reacting.", "optB88-vdW": 0.0, "RPBE": 0.0}]}]}